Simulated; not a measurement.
{"formula": "Ra4AcIr3O12", "space_group": "C2/m", "property": "magnetic ground state among collinear orders", "method": {"name": "r²SCAN", "program": "The DFT code, and the DFT code for spin–orbit coupling, in r²SCAN's locally collinear form", "known_error": "On insulators without a U in our tests, it told rightly whether a magnet has a net moment or is an antiferromagnet in 124 of 135, missed measured ordered moments by 0.4 μB on average, and gave an order to 9 of 22 that really have none."}, "notes": ["The moments are spins alone, and a site's is that within a sphere whose radius is about 0.4 of its atom's shortest bond. That holds only a third to three quarters of a 4d or 5d ion's spin.", "A label such as Ir2 counts that element's sites, in the structure's order.", "The values with spin–orbit coupling rest on a further run, with no atom moved and the spins started along c. All the others leave it out.", "Nearly all the compounds of Ra from which the hull is built are copies of like elements' compounds, so a missing competing phase is likelier than usual.", "The ground state's two gaps alone don't show whether spin–orbit coupling has inverted the bands.", "The magnetic orders were compared without spin–orbit coupling, which is strong on Ir, and can change which is lowest."], "caution": "Some of these results are doubtful; see the notes after them.", "structure": {"cell": {"a": 10.406, "b": 6.101, "c": 10.823, "beta": 109.09}, "sites": [["Ra", "4i", 0.1303, 0, 0.3918], ["Ra", "4i", 0.2778, 0, 0.8347], ["Ac", "2a", 0, 0, 0], ["Ir", "2d", 0, 0.5, 0.5], ["Ir", "4i", 0.4205, 0, 0.2529], ["O", "4i", 0.2335, 0, 0.1442], ["O", "4i", 0.3857, 0, 0.6201], ["O", "8j", 0.038, 0.2693, 0.853], ["O", "8j", 0.1126, 0.2649, 0.622]], "relaxed_in": "r²SCAN", "starting_structure": "a guess, made by putting other elements into another crystal's structure, with its cell estimated from like compounds, by learned potentials and a fit to DFT's volumes"}, "values": {"magnetic_order": "antiferromagnetic", "kind_of_order_is_decided_in_this_method": true, "net_moment_μB_per_formula_unit": 0.0, "site_moments_μB": {"Ir2": [0.46, -0.46], "O1": [0.12, -0.12], "O2": [0.09, -0.09], "O3": [0.05, -0.05], "O4": [0.03, -0.03]}, "with_spin_orbit": {"sizes_of_spin_moments_μB": {"Ir": {"from": 0.0, "to": 0.44}}}, "without_it_on_the_same_k_points": {"sizes_of_spin_moments_μB": {"Ir": {"from": 0.0, "to": 0.47}}}, "list_of_orders": [{"order": "spins opposed in all of the Ir2–Ir2 pairs at 5.05 Å, none at 6.04 Å and none at 6.21 Å", "energy_meV_per_magnetic_atom": -10.6}, {"order": "the ground state's order (spins opposed in all of the Ir2–Ir2 pairs at 5.05 Å, none at 6.04 Å and all at 6.21 Å)", "energy_meV_per_magnetic_atom": -9.2}, {"order": "spins opposed in all of the Ir2–Ir2 pairs at 5.05 Å, all at 6.04 Å and none at 6.21 Å", "energy_meV_per_magnetic_atom": -0.7}, {"order": "parallel spins", "energy_meV_per_magnetic_atom": 0}]}, "ground_state": {"method": "r²SCAN", "program": "The DFT code, and the DFT code for spin–orbit coupling, in r²SCAN's locally collinear form", "energy_above_hull_meV_per_atom": 0}, "notes_on_the_results": {"notes": ["By their coarse meshes of k-points, the list's energies can be several meV off.", "Spins are opposed in all of the Ir2–Ir2 pairs at 5.06 Å and in none at 6.03 Å. The spins form alternating (001) layers, 5.2 Å apart.", "This is the lowest state found from 11 collinear starts. The list's distances and energies, per magnetic atom, are from rougher runs with fewer k-points, on the structure relaxed from parallel spins. With the two compared states relaxed and with the full k-points, this state lies 9.9 meV per magnetic atom below parallel spins. The order that is lowest in the list has no final run to set against this one, so the pattern of the opposed spins is in doubt. The list leaves out further states, from +3.2 up. The atoms that count as magnetic here are 2/3 of the Ir.", "Without a U, the gap in r²SCAN of a compound with moments on an open d shell can be several times too narrow.", "The two runs' gaps are 0.22 eV with the coupling and 0.16 eV without it. The gap with the coupling is given as it stands, so its difference from the ground state's own gap includes the change of PAW data. The spins' common axis was held where it started, and another may be lower in energy.", "With spin–orbit coupling, Ir's spin density can point many ways within each atom, and r²SCAN has no unique form for that. The run with it takes the locally collinear form, which follows the spin's direction at each point. The gap and Ir's spin can depend strongly on that choice, and on the code. The projected form, which is the DFT code's default and takes only the spin along one axis, tends to give narrower gaps, and the multicollinear form wider ones. None is known to be the most accurate.", "The integral of the spin density's size, whatever its direction, is 2.32 μB per formula unit with the coupling and 2.42 without it."]}}